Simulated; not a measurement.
{"material": "P6₃/mmc CuScO₂(11-20) on I4₁/amd TiO₂(112)", "family": "junctions of semiconductors and insulators", "design": {"substrate": "TiO2 I4_1/amd", "film": "CuScO2", "fit": 1}, "method": "One abrupt interface between two stoichiometric slabs in vacuum, at 0 K, with the film strained to the substrate. Indices are on the axes of each space group's standard setting. Each crystal was relaxed beforehand in r²SCAN+rVV10 in VASP. The learned potential PET-MAD ranked its faces and endings, and with D3 chose the arrangement, and but for magnetic metals and some other magnets set the film's thinning and inner displacements and each slab's far face, which DFT holds as they are. r²SCAN+rVV10 in our DFT code (PAW, 480 eV, dipole correction) relaxed up to 6 Å on each side of the interface, and the same atoms of each slab alone, for up to three pairs of endings. The values are those of the pair with the highest work of separation less the cost of its two cuts, which is the potential's less what the bare slabs gain in DFT. Band edges are those of the unstrained bulk crystals in HSE06, plus any spin–orbit shift from r²SCAN in VASP, lined up by the atoms' potentials in each slab's middle, and followed to the interface along any field there.", "check_against_measurements": {"summary": "The valence offsets were compared with published measurements on 103 pairs, whatever face was measured, and the conduction offsets on 40, many of them derived from measured gaps. They were 0.91 and 0.93 eV off (root mean square). Half of the valence offsets were within 0.38 eV, but 19 missed by over 1 eV, and the worst by 3.9 eV. Sorted afterwards, those with a face that is said to be made neutral by a partly filled plane, or with a warning of a field, did no better than predicting no change, and those with a gap of over 6 eV were about 1.2 eV off. The work and the dipole are unchecked. About a fifth of the library was added after this comparison: most of its magnets, ordered alloys and semimetals, every crystal of over 24 atoms, and those with Pr, Nd or a noble gas.", "properties": {"valence offset": {"bar": "missed, with a mean error in a change of 0.92 eV, against a bar of 0.35 and 1.76 for predicting no change", "least_change_taken_as_resolved": "0.95 eV"}, "conduction offset": {"bar": "missed, with a mean error in a change of 0.70 eV, against a bar of 0.35 and 1.42 for predicting no change", "least_change_taken_as_resolved": "0.95 eV"}}}, "known_limit": "Our DFT code often warns that a k-mesh, which is shifted off Γ, lacks the crystal's symmetry. For 107 bulk crystals with that warning, the HSE06 gaps were within 0.1 eV of VASP's. Its effect on the slabs is untested.", "warnings": ["Nothing tests how far the two crystals would react in time, or whether this interface could be grown. Other faces, endings or oxygen contents can give very different values."], "caution": "Some of these results are doubtful; see the notes after them.", "substrate": {"formula": "TiO2", "space_group": "I4_1/amd", "lattice_lengths_A": [3.785, 3.785, 9.516], "face": "(112)", "cells_in_the_ending": 1, "outer_planes_before_relaxing": "O₂, Ti₂ at 1.0 Å, O₂ at 1.9 Å, O₂ at 2.3 Å", "on_the_relaxed_bare_face": "each element's outermost atom lies at a depth of 0.0 Å for O and 1.0 Å for Ti", "hse06_gap_eV": 3.59, "r2scan_rvv10_gap_without_spin_orbit_coupling_eV": 2.48, "spin_orbit_coupling_included": false, "bare_ionisation_energy_eV": 8.76, "bare_electron_affinity_eV": 5.17}, "film": {"formula": "CuScO2", "space_group": "P6_3/mmc", "lattice_lengths_A": [3.212, 3.212, 11.378], "face": "(11-20)", "cells_in_the_ending": 1, "outer_planes_before_relaxing": "Cu₂Sc₂O₄, Cu₂Sc₂O₄ at 1.6 Å", "on_the_relaxed_bare_face": "each element's outermost atom lies at a depth of 0.0 Å for O, 0.1 Å for Cu and 0.2 Å for Sc", "note": "The lattice lengths are the unstrained crystal's, and the bare levels the strained film's.", "hse06_gap_eV": 3.65, "r2scan_rvv10_gap_without_spin_orbit_coupling_eV": 2.55, "spin_orbit_coupling_included": true, "bare_ionisation_energy_eV": 5.04, "bare_electron_affinity_eV": 1.39}, "fit": "1 cell of CuScO₂(11-20) on 2 of TiO₂(112), with [1-100] along [1-10], in 58.5 Å² and 192 atoms; the film is strained by −3.8% and −4.0% in the plane and +3.6% along its normal", "values": {"valence_offset_eV": 2.07, "conduction_offset_eV": 2.13, "work_of_separation_J_per_m2": 1.16, "shortest_distance_across_A": 1.88, "interface_dipole_eV": -1.65, "alignment": "staggered (type II), with the lower conduction edge in TiO₂ and the higher valence edge in CuScO₂"}, "standard_errors": {}, "definitions": {"valence_offset_eV": "The film's valence edge less the substrate's.", "conduction_offset_eV": "The film's conduction edge less the substrate's.", "work_of_separation_J_per_m2": "The energy to part the interface into two relaxed slabs, with the film still strained.", "shortest_distance_across_A": "The shortest distance between an atom of the substrate and one of the film.", "interface_dipole_eV": "How far joining raises the film's levels against the substrate's, from where a common vacuum level puts them."}, "search": ["the learned potential PET-MAD, with D3's dispersion, relaxed 32 placings, and has a work of separation of 1.27 J/m² for this one", "TiO₂ ends, before relaxing and in one cell of its face, in O₂, Ti₂ at 1.0 Å, O₂ at 1.9 Å, O₂ at 2.3 Å", "CuScO₂ ends, before relaxing and in one cell of its face, in Cu₂Sc₂O₄, Cu₂Sc₂O₄ at 1.6 Å"], "other_endings": [], "bonding": "shortest distance across 1.88 Å (O–Ti, the film's atom first); contacts within 1.17 times their covalent radii and 0.7 Å of both atoms' shortest: O–Ti 3.4 per nm² at 1.88–1.95 Å, Sc–O 5.1 per nm² at 2.07–2.15 Å, Cu–O 1.7 per nm² at 2.22 Å, Cu–Ti 3.4 per nm² at 2.70–3.40 Å", "structure": {"cell_A": [[5.353, 0.0, 0.0], [0.0, 10.919, 0.0], [0.0, 0.0, 51.2]], "symbols": "O O Ti Ti O O O O Ti Ti O O O O Ti Ti O O O O Ti Ti O O O O Ti Ti O O O O Ti Ti O O O O Ti Ti O O O O Ti Ti O O O O Ti Ti O O O O Ti Ti O O O O Ti Ti O O O O Ti Ti O O O O Ti Ti O O O O Ti Ti O O O O Ti Ti O O O O Ti Ti O O Cu Cu Sc Sc O O O O Cu Cu Sc Sc O O O O Cu Cu Sc Sc O O O O Cu Cu Sc Sc O O O O Cu Cu Sc Sc O O O O Cu Cu Sc Sc O O O O Cu Cu Sc Sc O O O O Cu Cu Sc Sc O O O O Cu Cu Sc Sc O O O O Cu Cu Sc Sc O O O O Cu Cu Sc Sc O O O O Cu Cu Sc Sc O O O O", "substrate_atoms": 96, "positions_from_the_learned_potential_A": [[4.09, 4.95, 6.84], [5.28, 2.22, 6.84], [4.23, 1.0, 7.82], [5.14, 3.73, 7.82], [0.07, 5.61, 8.82], [3.95, 2.88, 8.82], [1.33, 3.52, 9.08], [2.68, 0.79, 9.08], [1.42, 5.18, 10.1], [2.59, 2.45, 10.11], [2.69, 4.19, 11.07], [1.33, 1.46, 11.07], [3.99, 2.12, 11.46], [0.02, 4.85, 11.45], [4.01, 3.83, 12.42], [5.35, 1.1, 12.42], [5.35, 2.83, 13.39], [4.01, 0.1, 13.39], [1.34, 0.79, 13.78], [2.68, 3.52, 13.78], [1.34, 2.52, 14.75], [2.68, 5.25, 14.75], [2.68, 1.52, 15.72], [1.34, 4.25, 15.72], [4.01, 4.94, 16.11], [5.35, 2.21, 16.11], [4.01, 1.21, 17.08], [5.35, 3.94, 17.08], [5.35, 0.21, 18.06], [4.01, 2.94, 18.06], [1.34, 3.62, 18.44], [2.68, 0.9, 18.44], [1.34, 5.35, 19.42], [2.68, 2.62, 19.42], [2.73, 4.36, 20.33], [1.34, 1.6, 20.45], [4.0, 2.29, 20.81], [0.01, 5.03, 20.8], [4.08, 4.05, 21.72], [5.31, 1.28, 21.78], [5.32, 3.0, 22.7], [3.96, 0.24, 22.67], [1.14, 0.94, 23.32], [2.53, 3.94, 22.88], [1.54, 2.81, 23.87], [2.65, 5.48, 24.12], [3.13, 1.92, 24.4], [1.11, 4.29, 24.89], [4.09, 10.41, 6.84], [5.28, 7.68, 6.84], [4.23, 6.46, 7.82], [5.14, 9.19, 7.82], [0.07, 0.15, 8.82], [3.95, 8.34, 8.82], [1.33, 8.97, 9.08], [2.68, 6.24, 9.08], [1.42, 10.64, 10.1], [2.59, 7.91, 10.11], [2.69, 9.65, 11.07], [1.33, 6.92, 11.07], [3.99, 7.58, 11.46], [0.02, 10.31, 11.45], [4.01, 9.29, 12.42], [5.35, 6.56, 12.42], [5.35, 8.29, 13.39], [4.01, 5.56, 13.39], [1.34, 6.25, 13.78], [2.68, 8.98, 13.78], [1.34, 7.98, 14.75], [2.68, 10.71, 14.75], [2.68, 6.98, 15.72], [1.34, 9.71, 15.72], [4.01, 10.4, 16.11], [5.35, 7.67, 16.11], [4.01, 6.67, 17.08], [5.35, 9.4, 17.08], [5.35, 5.67, 18.06], [4.01, 8.4, 18.06], [1.34, 9.08, 18.44], [2.68, 6.35, 18.44], [1.34, 10.81, 19.42], [2.68, 8.08, 19.42], [2.67, 9.81, 20.4], [1.25, 7.11, 20.28], [3.97, 7.73, 20.81], [0.03, 10.44, 20.8], [4.02, 9.44, 21.68], [0.09, 6.73, 21.8], [5.29, 8.44, 22.81], [4.21, 5.71, 22.98], [1.6, 6.55, 22.78], [2.8, 9.13, 23.18], [1.39, 8.32, 23.95], [2.73, 0.13, 24.12], [1.72, 6.91, 25.14], [1.2, 9.86, 24.96], [1.29, 8.41, 44.23], [4.76, 2.96, 44.23], [3.02, 0.23, 44.21], [3.02, 5.68, 44.21], [1.31, 10.18, 44.35], [4.74, 1.19, 44.36], [4.73, 4.73, 44.35], [1.31, 6.65, 44.36], [3.88, 8.42, 42.68], [2.15, 2.96, 42.67], [0.34, 0.23, 42.81], [0.35, 5.7, 42.81], [3.88, 10.19, 42.69], [2.16, 1.2, 42.7], [2.16, 4.73, 42.69], [3.88, 6.66, 42.7], [1.22, 8.42, 41.07], [4.83, 2.96, 41.07], [3.02, 0.23, 41.02], [3.02, 5.69, 41.02], [1.21, 10.2, 41.06], [4.83, 1.19, 41.07], [4.84, 4.74, 41.07], [1.21, 6.65, 41.07], [3.9, 8.42, 39.41], [2.15, 2.96, 39.41], [0.34, 0.23, 39.41], [0.35, 5.7, 39.41], [3.89, 10.2, 39.41], [2.16, 1.19, 39.41], [2.16, 4.74, 39.41], [3.89, 6.65, 39.41], [1.22, 8.42, 37.75], [4.82, 2.96, 37.75], [3.02, 0.23, 37.74], [3.02, 5.7, 37.75], [1.21, 10.2, 37.74], [4.83, 1.19, 37.74], [4.83, 4.74, 37.75], [1.21, 6.65, 37.75], [3.9, 8.42, 36.08], [2.15, 2.96, 36.08], [0.34, 0.23, 36.08], [0.35, 5.7, 36.08], [3.89, 10.2, 36.08], [2.16, 1.19, 36.08], [2.16, 4.74, 36.08], [3.89, 6.65, 36.08], [1.22, 8.42, 34.42], [4.82, 2.96, 34.42], [3.02, 0.23, 34.42], [3.02, 5.7, 34.42], [1.21, 10.2, 34.42], [4.83, 1.19, 34.42], [4.83, 4.74, 34.42], [1.21, 6.65, 34.42], [3.9, 8.42, 32.75], [2.15, 2.96, 32.75], [0.34, 0.23, 32.75], [0.35, 5.7, 32.75], [3.89, 10.2, 32.75], [2.16, 1.19, 32.75], [2.16, 4.74, 32.75], [3.89, 6.65, 32.75], [1.25, 8.41, 31.1], [4.82, 2.95, 31.11], [2.97, 0.23, 31.09], [3.08, 5.68, 31.09], [1.16, 10.18, 31.11], [4.78, 1.18, 31.11], [4.89, 4.72, 31.11], [1.27, 6.65, 31.12], [3.83, 8.46, 29.46], [2.17, 3.0, 29.48], [0.24, 0.18, 29.47], [0.46, 5.69, 29.45], [3.74, 10.23, 29.39], [2.01, 1.24, 29.51], [2.29, 4.77, 29.41], [4.0, 6.69, 29.5], [1.31, 8.4, 27.8], [4.76, 2.97, 27.89], [2.82, 0.48, 27.76], [3.19, 5.89, 27.76], [1.13, 10.2, 27.79], [4.69, 1.19, 27.87], [4.96, 4.74, 27.85], [1.33, 6.6, 27.78], [3.81, 8.83, 26.24], [2.8, 3.15, 26.22], [0.26, 0.26, 26.23], [0.21, 5.75, 26.13], [3.65, 10.6, 25.8], [1.67, 1.63, 26.48], [3.53, 4.86, 25.67], [4.26, 7.15, 26.57]], "relaxed_positions_A": [[4.09, 4.95, 6.84], [5.28, 2.22, 6.84], [4.23, 1.0, 7.82], [5.14, 3.73, 7.82], [0.07, 5.61, 8.82], [3.95, 2.88, 8.82], [1.33, 3.52, 9.08], [2.68, 0.79, 9.08], [1.42, 5.18, 10.1], [2.59, 2.45, 10.11], [2.69, 4.19, 11.07], [1.33, 1.46, 11.07], [3.99, 2.12, 11.46], [0.02, 4.85, 11.45], [4.01, 3.83, 12.42], [5.35, 1.1, 12.42], [5.35, 2.83, 13.39], [4.01, 0.1, 13.39], [1.34, 0.79, 13.78], [2.68, 3.52, 13.78], [1.34, 2.52, 14.75], [2.68, 5.25, 14.75], [2.68, 1.52, 15.72], [1.34, 4.25, 15.72], [4.01, 4.94, 16.11], [5.35, 2.21, 16.11], [4.01, 1.21, 17.08], [5.35, 3.94, 17.08], [5.35, 0.21, 18.06], [4.01, 2.94, 18.06], [1.34, 3.62, 18.44], [2.68, 0.9, 18.44], [1.34, 5.35, 19.42], [2.68, 2.62, 19.42], [2.73, 4.37, 20.33], [1.35, 1.6, 20.43], [4.0, 2.31, 20.8], [0.01, 5.04, 20.79], [4.08, 4.06, 21.73], [5.32, 1.3, 21.78], [5.32, 3.01, 22.71], [3.99, 0.24, 22.68], [1.17, 0.96, 23.29], [2.55, 3.93, 22.89], [1.55, 2.81, 23.9], [2.63, 5.49, 24.11], [3.15, 1.92, 24.41], [1.09, 4.32, 24.88], [4.09, 10.41, 6.84], [5.28, 7.68, 6.84], [4.23, 6.46, 7.82], [5.14, 9.19, 7.82], [0.07, 0.15, 8.82], [3.95, 8.34, 8.82], [1.33, 8.97, 9.08], [2.68, 6.24, 9.08], [1.42, 10.64, 10.1], [2.59, 7.91, 10.11], [2.69, 9.65, 11.07], [1.33, 6.92, 11.07], [3.99, 7.58, 11.46], [0.02, 10.31, 11.45], [4.01, 9.29, 12.42], [5.35, 6.56, 12.42], [5.35, 8.29, 13.39], [4.01, 5.56, 13.39], [1.34, 6.25, 13.78], [2.68, 8.98, 13.78], [1.34, 7.98, 14.75], [2.68, 10.71, 14.75], [2.68, 6.98, 15.72], [1.34, 9.71, 15.72], [4.01, 10.4, 16.11], [5.35, 7.67, 16.11], [4.01, 6.67, 17.08], [5.35, 9.4, 17.08], [5.35, 5.67, 18.06], [4.01, 8.4, 18.06], [1.34, 9.08, 18.44], [2.68, 6.35, 18.44], [1.34, 10.81, 19.42], [2.68, 8.08, 19.42], [2.67, 9.81, 20.4], [1.26, 7.11, 20.28], [3.98, 7.74, 20.8], [0.02, 10.46, 20.79], [4.02, 9.46, 21.69], [0.07, 6.74, 21.8], [5.3, 8.45, 22.8], [4.2, 5.73, 22.95], [1.57, 6.56, 22.8], [2.8, 9.14, 23.18], [1.39, 8.34, 23.96], [2.73, 0.14, 24.13], [1.71, 6.94, 25.15], [1.2, 9.89, 24.95], [1.28, 8.43, 44.24], [4.75, 2.97, 44.24], [3.01, 0.25, 44.22], [3.01, 5.7, 44.22], [1.3, 10.2, 44.36], [4.72, 1.2, 44.37], [4.72, 4.74, 44.37], [1.3, 6.66, 44.38], [3.87, 8.44, 42.69], [2.14, 2.98, 42.68], [0.33, 0.25, 42.82], [0.33, 5.71, 42.82], [3.87, 10.2, 42.71], [2.14, 1.22, 42.71], [2.14, 4.74, 42.71], [3.87, 6.67, 42.72], [1.21, 8.44, 41.09], [4.82, 2.98, 41.09], [3.01, 0.25, 41.04], [3.01, 5.71, 41.04], [1.19, 10.22, 41.08], [4.82, 1.21, 41.08], [4.82, 4.76, 41.08], [1.2, 6.67, 41.08], [3.89, 8.44, 39.42], [2.13, 2.98, 39.42], [0.33, 0.25, 39.42], [0.33, 5.71, 39.43], [3.87, 10.21, 39.42], [2.14, 1.21, 39.42], [2.14, 4.76, 39.43], [3.88, 6.67, 39.43], [1.21, 8.44, 37.76], [4.81, 2.98, 37.76], [3.01, 0.25, 37.76], [3.01, 5.71, 37.76], [1.2, 10.21, 37.76], [4.82, 1.21, 37.76], [4.82, 4.76, 37.76], [1.2, 6.67, 37.76], [3.89, 8.44, 36.1], [2.13, 2.98, 36.1], [0.33, 0.25, 36.1], [0.33, 5.71, 36.1], [3.87, 10.21, 36.1], [2.14, 1.21, 36.09], [2.14, 4.76, 36.1], [3.88, 6.67, 36.1], [1.21, 8.44, 34.43], [4.81, 2.98, 34.43], [3.01, 0.25, 34.43], [3.01, 5.71, 34.43], [1.2, 10.21, 34.43], [4.82, 1.21, 34.43], [4.82, 4.76, 34.43], [1.2, 6.67, 34.43], [3.89, 8.44, 32.77], [2.13, 2.98, 32.77], [0.33, 0.25, 32.77], [0.33, 5.71, 32.77], [3.87, 10.21, 32.77], [2.14, 1.21, 32.77], [2.14, 4.76, 32.77], [3.88, 6.67, 32.77], [1.25, 8.43, 31.11], [4.8, 2.97, 31.09], [2.96, 0.25, 31.1], [3.06, 5.69, 31.11], [1.15, 10.19, 31.12], [4.78, 1.19, 31.1], [4.88, 4.74, 31.11], [1.26, 6.66, 31.13], [3.8, 8.48, 29.45], [2.15, 3.03, 29.46], [0.23, 0.16, 29.48], [0.44, 5.72, 29.46], [3.71, 10.25, 29.38], [1.99, 1.26, 29.5], [2.27, 4.79, 29.41], [3.98, 6.72, 29.5], [1.3, 8.42, 27.81], [4.74, 2.99, 27.92], [2.81, 0.52, 27.76], [3.17, 5.9, 27.77], [1.14, 10.21, 27.78], [4.7, 1.21, 27.88], [4.93, 4.76, 27.85], [1.3, 6.61, 27.78], [3.82, 8.85, 26.27], [2.85, 3.15, 26.24], [0.24, 0.28, 26.24], [0.2, 5.77, 26.14], [3.64, 10.61, 25.8], [1.65, 1.65, 26.41], [3.51, 4.89, 25.65], [4.25, 7.17, 26.57]], "largest_force_eV_per_A": 0.027}, "notes_on_the_results": {"warnings": ["In the slab of CuScO₂, the elements' potentials have shifted from the bulk's by amounts that differ by 0.52 eV, and their mean places its edges.", "The joined cell has rearranged, moving an atom of O in CuScO₂ by 1.4 Å, and another search could end elsewhere."]}, "run_times": ["structure search with the learned potential PET-MAD and D3 (192 atoms): 566 s on 16 vCPUs (AMD EPYC).", "r²SCAN+rVV10 potentials and edges of a bulk crystal in our DFT code, 2 runs (6 to 8 atoms): 4 to 7 s each on 16 vCPUs (AMD EPYC, Intel Xeon).", "HSE06 band edges of a bulk crystal in our DFT code, 2 runs (6 to 8 atoms): 6 to 8 s each on 16 vCPUs (AMD EPYC).", "r²SCAN+rVV10 relaxation of a slab in our DFT code, 3 runs (96 to 192 atoms): 69 to 1,271 s each on 16 vCPUs (Intel Xeon).", "r²SCAN+rVV10 single point of a slab in our DFT code, 3 runs (96 to 192 atoms): 40 to 390 s each on 16 vCPUs (Intel Xeon)."]}